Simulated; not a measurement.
{"series": "Paramagnetic Mg on a site of a group-IV crystal, at the charge 0, with S = 1", "what_changes": "the host or the site, and with them perhaps the atom that holds the spin", "about": "These values are gathered from the members' own records, and the series may have further members that aren't given here. A pair of members is compared in the methods that have both. The methods disagree on it if two put it in opposite orders, each by more than any stated margin, and it's otherwise too close to tell if one is within that margin. Signs are counted likewise. A percentage is null where the mean size is within the margin. Agreement between methods doesn't show that they're right.", "quantities": [{"quantity": "the isotropic hyperfine coupling of ²⁵Mg, in MHz", "methods_and_checks": ["These are calculated by DFT in VASP, in HSE06, a dielectric-dependent PBE0, r²SCAN and PBEsol, all at HSE06's static structure, with no spin–orbit coupling. Even in the hybrids, a small isotropic part can be off by tens of per cent or more for that reason, as each record's tests on radicals show. Each cell has one k-point. For the same spin density a coupling goes as 1/S. Against measured couplings, HSE06's median error in size was 7% for nuclei other than transition-metal guests' own, which passed our check, and 39% for those, which missed it: d³ and d⁵ ions were too small, and the d⁷ and d⁸ ions of Co, Ni and Cu too large."], "members": [{"member": "Mg_C(0) in diamond", "note": "its own record has a further note. The energy changes little in HSE06 as the spin is shared otherwise among its atoms, so a real centre may share it otherwise, or show an average.", "HSE06": 11.7, "DD-PBE0": 10.4, "r²SCAN": 7.88, "PBEsol": 4.3}, {"member": "Mg_Si(0) in 3C-SiC", "note": "its own record has a further note. The energy changes little in HSE06 as the spin is shared otherwise among its atoms, so a real centre may share it otherwise, or show an average.", "HSE06": 8.64, "DD-PBE0": 7.43, "r²SCAN": 5.38, "PBEsol": 2.96}, {"member": "Mg_Si(0) in 4H-SiC", "note": "on the quasi-cubic site of Si", "HSE06": 9.5, "DD-PBE0": 7.34, "r²SCAN": 5.1, "PBEsol": 2.65}, {"member": "Mg_Si(0) in silicon", "HSE06": 4.74, "DD-PBE0": 2.6, "r²SCAN": 0.27, "PBEsol": -0.15}], "agreement": {"margin": 1.0, "all methods": {"on_each_member's_sign": {"agree": 3, "disagree": 0, "too_close_to_tell": 1}, "on_each_pair's_order": {"agree": 5, "disagree": 0, "too_close_to_tell": 1}}, "DD-PBE0 against HSE06": {"on_each_member's_sign": {"agree": 4, "disagree": 0}, "on_each_pair's_order": {"agree": 5, "disagree": 0, "too_close_to_tell": 1}, "mean_difference": -1.7, "mean_absolute_difference_as_percent_of_the_mean_size": 19.7, "mean_absolute_difference_in_changes_between_members_as_percent_of_their_mean_size": 17.0}, "r²SCAN against HSE06": {"on_each_member's_sign": {"agree": 3, "disagree": 0, "too_close_to_tell": 1}, "on_each_pair's_order": {"agree": 5, "disagree": 0, "too_close_to_tell": 1}, "mean_difference": -3.99, "mean_absolute_difference_as_percent_of_the_mean_size": 46.1, "mean_absolute_difference_in_changes_between_members_as_percent_of_their_mean_size": 19.4}, "PBEsol against HSE06": {"on_each_member's_sign": {"agree": 3, "disagree": 0, "too_close_to_tell": 1}, "on_each_pair's_order": {"agree": 5, "disagree": 0, "too_close_to_tell": 1}, "mean_difference": -6.21, "mean_absolute_difference_as_percent_of_the_mean_size": 71.8, "mean_absolute_difference_in_changes_between_members_as_percent_of_their_mean_size": 40.0}}}, {"quantity": "the net spin in the space that is nearer to the guest than to any other atom, in electrons", "methods_and_checks": ["These are calculated by DFT in VASP, in HSE06, a dielectric-dependent PBE0, r²SCAN and PBEsol, all at HSE06's static structure, with no spin–orbit coupling. Even in the hybrids, a small isotropic part can be off by tens of per cent or more for that reason, as each record's tests on radicals show. Each cell has one k-point. For the same spin density a coupling goes as 1/S. Against measured couplings, HSE06's median error in size was 7% for nuclei other than transition-metal guests' own, which passed our check, and 39% for those, which missed it: d³ and d⁵ ions were too small, and the d⁷ and d⁸ ions of Co, Ni and Cu too large."], "members": [{"member": "Mg_C(0) in diamond", "note": "its own record has a further note. The energy changes little in HSE06 as the spin is shared otherwise among its atoms, so a real centre may share it otherwise, or show an average.", "HSE06": 0.127, "DD-PBE0": 0.127, "r²SCAN": 0.122, "PBEsol": 0.129}, {"member": "Mg_Si(0) in 3C-SiC", "note": "its own record has a further note. The energy changes little in HSE06 as the spin is shared otherwise among its atoms, so a real centre may share it otherwise, or show an average.", "HSE06": 0.104, "DD-PBE0": 0.101, "r²SCAN": 0.1, "PBEsol": 0.092}, {"member": "Mg_Si(0) in 4H-SiC", "note": "on the quasi-cubic site of Si", "HSE06": 0.098, "DD-PBE0": 0.095, "r²SCAN": 0.093, "PBEsol": 0.083}, {"member": "Mg_Si(0) in silicon", "HSE06": 0.226, "DD-PBE0": 0.2, "r²SCAN": 0.202, "PBEsol": 0.166}], "agreement": {"margin": 0.02, "all methods": {"on_each_member's_sign": {"agree": 4, "disagree": 0}, "on_each_pair's_order": {"agree": 5, "disagree": 0, "too_close_to_tell": 1}}, "DD-PBE0 against HSE06": {"on_each_member's_sign": {"agree": 4, "disagree": 0}, "on_each_pair's_order": {"agree": 5, "disagree": 0, "too_close_to_tell": 1}, "mean_difference": -0.008, "mean_absolute_difference_as_percent_of_the_mean_size": 5.8, "mean_absolute_difference_in_changes_between_members_as_percent_of_their_mean_size": 19.2}, "r²SCAN against HSE06": {"on_each_member's_sign": {"agree": 4, "disagree": 0}, "on_each_pair's_order": {"agree": 5, "disagree": 0, "too_close_to_tell": 1}, "mean_difference": -0.0095, "mean_absolute_difference_as_percent_of_the_mean_size": 6.8, "mean_absolute_difference_in_changes_between_members_as_percent_of_their_mean_size": 14.7}, "PBEsol against HSE06": {"on_each_member's_sign": {"agree": 4, "disagree": 0}, "on_each_pair's_order": {"agree": 5, "disagree": 0, "too_close_to_tell": 1}, "mean_difference": -0.0212, "mean_absolute_difference_as_percent_of_the_mean_size": 16.0, "mean_absolute_difference_in_changes_between_members_as_percent_of_their_mean_size": 46.4}}}]}